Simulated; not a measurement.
{"material": "C2/c BiVO₄(010) on P-3m1 GeSb₄Te₇(0001)", "family": "junctions of semiconductors and insulators", "design": {"substrate": "GeSb4Te7", "film": "BiVO4", "fit": 1}, "method": "Our DFT code. r²SCAN+rVV10 with PAW at 480 eV and a dipole correction, on two stoichiometric slabs that meet at one interface, in vacuum. A metal's slab is about 12 Å thick, and another's about 18 to 22 Å, or less in the densest crystals. The learned potential PET-MAD, with D3, thins the strained film, relaxes each slab's far face, and searches the placings of a few stored endings. It moves a magnetic metal, and some other magnets, only as a whole, and those thin as a usual metal does. For up to three pairs of endings, DFT then relaxes up to 6 Å on each side of the interface, with the rest of the film rigid, and the same atoms of each slab alone. The values are those of the pair with the highest work of separation less the cost of its two cuts, which is the potential's less what the bare slabs gain in DFT. Band edges are the unstrained bulk crystals' in HSE06, plus spin–orbit shifts from r²SCAN in VASP where an element is as heavy as Cu (in a magnet, only with Se, Br, Te or I). They are lined up by the atoms' potentials in each slab's middle, and followed to the interface along any field there. Where a metal's carriers enter r²SCAN's own bands, they are read just behind the relaxed atoms. The crystals were relaxed once beforehand in VASP's r²SCAN+rVV10, and PET-MAD ranked their faces.", "check_against_measurements": {"summary": "The valence offsets were compared with published measurements on 103 pairs, whatever face was measured, and the conduction offsets on 40, many of them derived from measured gaps. They were 0.91 and 0.93 eV off (root mean square). Half of the valence offsets were within 0.38 eV, but 19 missed by over 1 eV, and the worst by 3.9 eV. Sorted afterwards, those with a face that is said to be made neutral by a partly filled plane, or with a warning of a field, did no better than predicting no change, and those with a gap of over 6 eV were about 1.2 eV off. The work and the dipole are unchecked. About a fifth of the library was added after this comparison: most of its magnets, ordered alloys and semimetals, every crystal of over 24 atoms, and those with Pr, Nd or a noble gas.", "properties": {"valence offset": {"bar": "missed, with a mean error in a change of 0.92 eV, against a bar of 0.35 and 1.76 for predicting no change", "least_change_taken_as_resolved": "0.95 eV"}, "conduction offset": {"bar": "missed, with a mean error in a change of 0.70 eV, against a bar of 0.35 and 1.42 for predicting no change", "least_change_taken_as_resolved": "0.95 eV"}}}, "known_limit": "Our DFT code often warns that a k-mesh, which is shifted off Γ, lacks the crystal's symmetry. For 107 bulk crystals with that warning, the HSE06 gaps were within 0.1 eV of VASP's. Its effect on the slabs is untested.", "no_result": "The band edges of bulk GeSb₄Te₇ couldn't be calculated, so no DFT was run on the interface. The electrons did not reach self-consistency.", "run_times": ["r²SCAN+rVV10 potentials and edges of a bulk crystal in our DFT code, 2 runs (12 atoms): 7 to 17 s each on 16 vCPUs (AMD EPYC).", "HSE06 band edges of a bulk crystal in our DFT code, 2 runs (12 atoms): 14 to 36 s each on 16 vCPUs (AMD EPYC).", "structure search with the learned potential PET-MAD and D3 (204 atoms): 541 s on 16 vCPUs (AMD EPYC)."]}